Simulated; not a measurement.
{"property": "energy of slip along a plane", "host": "ZnO", "host_structure": "wurtzite", "slip": "slip by 1/3[-1 2 -1 0] on (1 0 -1 0)", "condition": "+3% of normal strain", "series": ["The slip by 1/3[-1 2 -1 0] on (1 0 -1 0) in wurtzite ZnO, by normal strain"], "definition": "It's the generalised stacking-fault energy: the excess over the perfect crystal, for each unit of area, as the crystal above a plane slips on that below. Its highest value is the unstable fault energy, and isn't a dislocation's Peierls barrier. On the straight path the atoms and the cell relax only along the normal. Its second half mirrors its first. No atom relaxes along the vector, and the plane keeps its smallest cell, so a lower route may exist. Where the plane has unlike gaps between its layers of atoms, the curve is for one of them, which the structure shows. The strain lies along the normal, with the plane's lattice held. Every functional's energy is at r²SCAN's constant normal stress, and counts the work done against that, which is most of the strain's effect, so their agreement on it says little.", "method": "r²SCAN, with plane waves and PAW, in a leaning periodic cell of 32 atoms with no vacuum, and one slip plane in its 23 Å. The learned potential PET-MAD mapped 121 shifts, up to 1.1 Å to either side of the straight path, in the unstrained neutral crystal. It found no route over 4% lower, and r²SCAN's top fell by under 2% when it was shaken and freed sideways. The plane waves faded out smoothly about a cutoff of 540 eV, with Gaussian smearing of 0.05 eV, and energies are taken to zero width. It was relaxed on 8×5×1 k-points, and its energy is on 14×9×1. The DFT code's search for lower electronic states ran on each final structure, and included magnetic ones. HSE06, PBEsol and LDA repeated the highest points as single points on r²SCAN's structures, at 510, 510 and 510 eV. The structures were scaled by 0.999 for PBEsol and 0.986 for LDA, which brings the pure host to that functional's own volume. HSE06 took the coarser mesh, and its energies add r²SCAN's change from that to the finer one. There is no spin–orbit coupling, and no vibration or temperature. Neighbours are listed out to 2.40 Å, or to 1.22 times the nearest one's distance if that is more.", "known_errors": "The energy of slip hasn't been checked against measurements. Cells half as long again moved six curves' tops by 0.3% on average. A search on a wider grid, with about four times the points, found no lower unbroken path for any of 20 curves drawn at random. The effect of strain or of carriers hasn't been checked against measurements.", "geometry_r2SCAN": {"vector_in_the_printed_cells_ang": [-3.236, 0.0, 0.0], "its_length_ang": 3.236, "gap_between_the_atomic_planes_ang": 1.89}, "straight_path": {"highest_energy_mJ_per_m2": {"r2SCAN": 1123, "HSE06": 1176, "PBEsol": 1078, "LDA": 1155}, "agreement": "The methods agree on the sign. They span 98, or 9% of their mean size.", "its_share_of_the_vector": 0.5, "steepest_slope_r2SCAN_GPa": 11.64, "curve_r2SCAN": {"share_of_the_vector": [0.083, 0.167, 0.25, 0.333, 0.417, 0.5], "energy_mJ_per_m2": [50.1, 202, 450, 757, 1021, 1123], "restoring_stress_GPa": [3.73, 7.49, 10.72, 11.43, 7.31, 0.0], "expansion_along_the_normal_ang": [0.0, -0.01, -0.02, 0.0, 0.03, 0.05], "gap_on_the_mesh_eV": [1.53, 1.51, 1.47, 1.41, 1.36, 1.34], "shortest_distance_across_the_plane_ang": ["O–Zn 2.00", "O–Zn 2.03", "Zn–O 2.08", "O–Zn 2.19", "O–Zn 2.36", "O–Zn 2.55"]}, "at_the_highest_point_r2SCAN": {"on_the_coarser_mesh_mJ_per_m2": 1123, "nearest_inequivalent_atoms": [{"element": "Zn", "height_ang": -3.87, "neighbours_ang": "3 O at 1.989, 1 O at 1.998", "bader_charge_e": 1.29}, {"element": "O", "height_ang": -3.85, "neighbours_ang": "3 Zn at 1.994, 1 Zn at 1.998", "bader_charge_e": -1.29}, {"element": "O", "height_ang": -1.98, "neighbours_ang": "1 Zn at 1.987, 3 Zn at 2.001", "bader_charge_e": -1.27}, {"element": "Zn", "height_ang": -1.94, "neighbours_ang": "2 O at 1.997, 2 O at 2.021", "bader_charge_e": 1.27}, {"element": "Zn", "height_ang": -0.97, "neighbours_ang": "3 O at 2.001", "bader_charge_e": 1.29}, {"element": "O", "height_ang": -0.9, "neighbours_ang": "1 Zn at 1.999, 2 Zn at 2.021", "bader_charge_e": -1.28}], "cell_ang": [[3.236, 0.0, 0.0], [0.0, 5.212, 0.0], [-1.618, 0.0, 23.14]], "atoms_ang": ["O 0.000 3.230 0.917", "Zn 0.000 0.016 0.930", "Zn 1.618 2.622 1.905", "O 1.618 0.625 1.918", "O 1.618 3.230 3.802", "Zn 1.618 0.016 3.817", "Zn 0.000 2.622 4.789", "O 0.000 0.625 4.807", "O 0.000 3.230 6.685", "Zn 0.000 0.016 6.707", "Zn 1.618 2.622 7.671", "O 1.618 0.625 7.699", "O 1.618 3.230 9.562", "Zn 1.618 0.016 9.601", "Zn 0.000 2.622 10.572", "O 0.000 0.625 10.649", "O 1.618 3.230 12.441", "Zn 1.618 0.016 12.518", "Zn 0.000 2.622 13.489", "O 0.000 0.625 13.527", "O 0.000 3.230 15.390", "Zn 0.000 0.016 15.418", "Zn 1.618 2.622 16.382", "O 1.618 0.625 16.404", "O 1.618 3.230 18.282", "Zn 1.618 0.016 18.300", "Zn 0.000 2.622 19.272", "O 0.000 0.625 19.287", "O 0.000 3.230 21.171", "Zn 0.000 0.016 21.184", "Zn 1.618 2.622 22.160", "O 1.618 0.625 22.172"]}}, "perfect_crystal_r2SCAN": {"space_group": "P6_3mc (186)", "unstrained_cell_to_which_the_indices_refer": {"a_ang": 3.236, "b_ang": 3.236, "c_ang": 5.212, "alpha": 90.0, "beta": 90.0, "gamma": 120.0}, "bulk_modulus_at_fixed_shape_and_sites_GPa": 150, "unstrained_gap_eV": 1.26, "stress_xx_yy_zz_GPa_tension_positive": [3.5, 3.1, 6.2], "atoms": [{"element": "O", "neighbours_ang": "3 Zn at 1.992, 1 Zn at 1.998", "bader_charge_e": -1.29}, {"element": "Zn", "neighbours_ang": "3 O at 1.992, 1 O at 1.998", "bader_charge_e": 1.29}]}, "run_times": ["r²SCAN relaxation of the perfect crystal, in the DFT code (4 atoms): 13 s on 8 vCPUs (AMD EPYC).", "a search of paths of slip on the learned potential PET-MAD (20 atoms): 27 s on 16 vCPUs (AMD EPYC).", "r²SCAN single points of the perfect crystal, in the DFT code (32 atoms): 99 s on 8 vCPUs (AMD EPYC).", "r²SCAN relaxations and single points along a slip, in the DFT code, 7 runs (32 atoms): 89 to 271 s each on 16 vCPUs (AMD EPYC, Intel Xeon).", "HSE06 single points on r²SCAN's structures, in the DFT code (32 atoms): 586 s on 16 vCPUs (Intel Xeon Platinum 8488C).", "PBEsol search for the perfect crystal's volume, in the DFT code (4 atoms): 4 s on 8 vCPUs (AMD EPYC).", "PBEsol single points on r²SCAN's structures, in the DFT code (32 atoms): 122 s on 16 vCPUs (Intel Xeon).", "LDA search for the perfect crystal's volume, in the DFT code (4 atoms): 6 s on 8 vCPUs (AMD EPYC).", "LDA single points on r²SCAN's structures, in the DFT code (32 atoms): 118 s on 16 vCPUs (Intel Xeon 6975P-C)."]}